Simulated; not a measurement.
{"series": "Adsorption of the fluorocarbons on chlorinated rutile TiO₂(110), with 2.6 terminal Cl and 2.6 bridging Cl per nm²", "what_changes": "the carbon frame", "about": "These values are gathered from the members' own records, and the series may have further members that aren't given here. A pair of members is compared in the methods that have both. The methods disagree on it if two put it in opposite orders, each by more than any stated margin, and it's otherwise too close to tell if one is within that margin. Signs are counted likewise. A percentage is null where the mean size is within the margin. Agreement between methods doesn't show that they're right.", "quantities": [{"quantity": "adsorption energy, in eV", "methods_and_checks": ["Plane-wave PAW DFT, with one adsorbate in a periodic slab's cell. A learned potential proposed the poses, r²SCAN+rVV10 relaxed the best, and the other functionals took its lowest structure, which they relaxed again on metals and left as it was elsewhere, so another form may be lower in them. Each value is for the lowest structure found in which the adsorbate stays whole, counted from the clean slab and the free adsorbate, and is negative for binding. A member that reacted in every start, or in effect in its lowest structure, is missing. Reactions weren't searched for and no barrier was calculated, so a member with no remark on a lower product may be only metastable too. Members can also differ in their cell, as each one's coverage shows, and unlike surfaces in their slab's thickness and in how fully they're ended."], "members": [{"member": "CF4", "note": "0.9 per nm²; F bonded to the surface's Ti at 2.51 Å; its class is unchecked against measurements", "r²SCAN+rVV10": -0.49, "rev-vdW-DF2": -0.32, "RPBE-D3": -0.15, "HSE06-D3": -0.33, "ωB97M-V": -0.49}, {"member": "C4F6", "note": "0.9 per nm²; F bonded to the surface's Ti at 2.29 Å; its class is unchecked against measurements", "r²SCAN+rVV10": -1.08, "rev-vdW-DF2": -0.74, "RPBE-D3": -0.43, "HSE06-D3": -0.88, "ωB97M-V": -1.11}, {"member": "C4F8", "note": "0.9 per nm²; F bonded to the surface's Ti at 2.47 Å; its class is unchecked against measurements", "r²SCAN+rVV10": -0.69, "rev-vdW-DF2": -0.46, "RPBE-D3": -0.23, "HSE06-D3": -0.53, "ωB97M-V": -0.72}], "agreement": {"margin": 0.05, "all methods": {"on_each_member's_sign": {"agree": 3, "disagree": 0}, "on_each_pair's_order": {"agree": 3, "disagree": 0}}, "rev-vdW-DF2 against r²SCAN+rVV10": {"on_each_member's_sign": {"agree": 3, "disagree": 0}, "on_each_pair's_order": {"agree": 3, "disagree": 0}, "mean_difference": 0.247, "mean_absolute_difference_as_percent_of_the_mean_size": 32.7, "mean_absolute_difference_in_changes_between_members_as_percent_of_their_mean_size": 28.8}, "RPBE-D3 against r²SCAN+rVV10": {"on_each_member's_sign": {"agree": 3, "disagree": 0}, "on_each_pair's_order": {"agree": 3, "disagree": 0}, "mean_difference": 0.483, "mean_absolute_difference_as_percent_of_the_mean_size": 64.2, "mean_absolute_difference_in_changes_between_members_as_percent_of_their_mean_size": 52.5}, "HSE06-D3 against r²SCAN+rVV10": {"on_each_member's_sign": {"agree": 3, "disagree": 0}, "on_each_pair's_order": {"agree": 3, "disagree": 0}, "mean_difference": 0.173, "mean_absolute_difference_as_percent_of_the_mean_size": 23.0, "mean_absolute_difference_in_changes_between_members_as_percent_of_their_mean_size": 6.8}, "ωB97M-V against r²SCAN+rVV10": {"on_each_member's_sign": {"agree": 3, "disagree": 0}, "on_each_pair's_order": {"agree": 3, "disagree": 0}, "mean_difference": -0.02, "mean_absolute_difference_as_percent_of_the_mean_size": 2.7, "mean_absolute_difference_in_changes_between_members_as_percent_of_their_mean_size": 5.1}}}]}